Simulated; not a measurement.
{"material": "R32 Ni₃S₂(01-12) on R-3m NaHF₂(01-12)", "family": "metals on semiconductors and insulators", "design": {"substrate": "NaHF2", "film": "Ni3S2", "fit": 1}, "method": "One abrupt interface between two stoichiometric slabs in vacuum, at 0 K, with the film strained to the substrate. Indices are on the axes of each space group's standard setting. Each crystal was relaxed beforehand in r²SCAN+rVV10 in VASP. The learned potential PET-MAD ranked its faces and endings, and with D3 chose the arrangement, and but for magnetic metals and some other magnets set the film's thinning and inner displacements and each slab's far face, which DFT holds as they are. r²SCAN+rVV10 in our DFT code (PAW, 480 eV, dipole correction) relaxed up to 6 Å on each side of the interface, and the same atoms of each slab alone, for up to three pairs of endings. The values are those of the pair with the highest work of separation less the cost of its two cuts, which is the potential's less what the bare slabs gain in DFT. That pair's bare film is then compared, by its shape, with a table, made once beforehand, of the substrates that this library's calculations relaxed for the same cut of its face. Here the most like of them lies clearly above the lowest in a cell that tiles this one, of those with no more paired anions. So the film is also started from that lowest slab, strained to fit, and relaxed and run in the same way as the search's. It ends 0.35 J/m² lower, so the work of separation, the film's bare levels and the dipole are that film's. Band edges are those of the unstrained bulk crystals in HSE06, plus any spin–orbit shift, lined up by the atoms' potentials in each slab's middle, and followed to the interface along any field there.", "check_against_measurements": {"summary": "The barriers were compared with published measurements on 249 pairs, whatever face was measured and with a pair's two barriers related by its measured gap, and were 0.45 eV off for electrons and 0.53 for holes (root mean square), with the largest misses on wide gaps. Their differences between two substrates under one metal beat predicting none, though for electrons only narrowly without the gaps of over 5 eV, but those between two metals on one substrate didn't: they were 0.44 eV off against 0.38, though 70% of those measured at 0.2 eV or more had the right sign. The works were compared with those of 62 pairs, mostly from liquid drops on ceramics or glass and then raised by 28% (the median by which the solid metals' calculated surface energies exceed their liquids' measured surface tensions), and were 0.76 J/m² too high on average, most of all on nitrides, SiC and diamond, and their differences were worse than predicting none (1.04 against 0.54 J/m²). The dipole is unchecked. Where two metals' barriers were calculated to differ by 0.65 eV or more, the measured difference was typically a third of that, so a ranking of metals is the calculation's, and may not hold in real contacts. The 25 electron barriers that were calculated at 0.6 eV or less, with 1.5 eV or more for holes, were 0.5 eV too low on average. About a fifth of the library was added after this comparison: most of its magnets, ordered alloys and semimetals, every crystal of over 24 atoms, and those with Pr, Nd or a noble gas. Eleven electron barriers with those metals, seven of them Cr's, were then 0.77 eV off, or 0.43 without Cr on BN, which was 2.2 eV too low. Three more were stopped unfinished.", "properties": {"electron barrier": {"bar": "missed, with an error in a change of substrate of 0.63 eV, against a bar of 0.40 and 1.31 for predicting no change", "least_change_taken_as_resolved": "0.65 eV"}, "hole barrier": {"bar": "missed, with an error in a change of substrate of 0.80 eV, against a bar of 0.40 and 1.71 for predicting no change", "least_change_taken_as_resolved": "0.8 eV"}}, "failed": {"a barrier's change between two metals on one substrate": "an error of 0.44 eV, against a bar of 0.40 and 0.38 for predicting no change", "work of separation": "an error in a change of 1.04 J/m², against a bar of 0.45 and 0.54 for predicting no change"}}, "known_limit": "Against measurements of liquid metals on crystals with a gap, this method's works of separation did worse than predicting no change. They are those of ideal, clean faces, and can be many times the measured ones, above all on diamond, SiC and nitrides. Our DFT code often warns that a k-mesh, which is shifted off Γ, lacks the crystal's symmetry. For 107 bulk crystals with that warning, the HSE06 gaps were within 0.1 eV of VASP's. Its effect on the slabs is untested.", "warnings": ["Nothing tests how far the two crystals would react in time, or whether this interface could be grown. Other faces, endings or oxygen contents can give very different values."], "caution": "Some of these results are doubtful; see the notes after them.", "substrate": {"formula": "NaHF2", "space_group": "R-3m", "lattice_lengths_A": [3.359, 3.359, 13.72], "face": "(01-12)", "cells_in_the_ending": 1, "outer_planes_before_relaxing": "F, NaH at 0.4 Å, F at 0.9 Å, F at 2.7 Å", "on_the_relaxed_bare_face": "each element's outermost atom lies at a depth of 0.0 Å for F, 0.4 Å for H and 0.5 Å for Na", "hse06_gap_eV": 9.4, "r2scan_rvv10_gap_without_spin_orbit_coupling_eV": 7.84, "spin_orbit_coupling_included": false, "bare_ionisation_energy_eV": 9.84, "bare_electron_affinity_eV": 0.44}, "film": {"formula": "Ni3S2", "space_group": "R32", "lattice_lengths_A": [5.659, 5.659, 7.032], "face": "(01-12)", "cells_in_the_ending": 1, "outer_planes_before_relaxing": "Ni, Ni at 0.7 Å, S₂ at 1.4 Å, Ni at 2.1 Å", "on_the_relaxed_bare_face": "each element's outermost atom lies at a depth of 0.0 Å for S and 1.0 Å for Ni", "note": "The lattice lengths are the unstrained crystal's, and the bare levels the strained film's.", "bare_work_function_eV": 5.12}, "fit": "3 cells of Ni₃S₂(01-12) on 4 of NaHF₂(01-12), with [2-201] along [2-1-10], in 66.7 Å² and 187 atoms; the film is strained by +1.0% and −3.2% in the plane and +1.3% along its normal", "values": {"electron_barrier_eV": null, "hole_barrier_eV": null, "work_of_separation_J_per_m2": null, "shortest_distance_across_A": null, "interface_dipole_eV": null}, "standard_errors": {}, "definitions": {"electron_barrier_eV": "The substrate's conduction edge less the Fermi level.", "hole_barrier_eV": "The Fermi level less the substrate's valence edge.", "work_of_separation_J_per_m2": "The energy to part the interface into two relaxed slabs, with the film still strained.", "shortest_distance_across_A": "The shortest distance between an atom of the substrate and one of the film.", "interface_dipole_eV": "How far joining raises the film's levels against the substrate's, from where a common vacuum level puts them."}, "search": ["NaHF₂ ends, before relaxing and in one cell of its face, in F, NaH at 0.4 Å, F at 0.9 Å, F at 2.7 Å", "Ni₃S₂ ends, before relaxing and in one cell of its face, in Ni, Ni at 0.7 Å, S₂ at 1.4 Å, Ni at 2.1 Å", "Ni₃S₂ is chiral, and the search may have laid it in either hand"], "other_endings": null, "bonding": null, "structure": {"cell_A": [[6.718, 0.0, 0.0], [0.0, 9.935, 0.0], [0.0, 0.0, 46.08]], "symbols": "F Na H F F Na H F F Na H F F Na H F F Na H F F Na H F F Na H F F Na H F F Na H F F Na H F F Na H F F Na H F F Na H F F Na H F F Na H F F Na H F F Na H F F Na H F F Na H F F Na H F F Na H F F Na H F F Na H F F Na H F F Na H F F Na H F F Na H F F Na H F Ni S S Ni Ni Ni S S Ni Ni Ni S S Ni Ni Ni S S Ni Ni Ni S S Ni Ni Ni S S Ni Ni Ni S S Ni Ni Ni S S Ni Ni Ni S S Ni Ni Ni S S Ni Ni Ni S S Ni Ni Ni S S Ni Ni Ni S S Ni Ni Ni S S Ni Ni Ni S S Ni Ni", "substrate_atoms": 112, "positions_from_the_learned_potential_A": [[1.68, 1.58, 6.91], [3.36, 2.96, 7.34], [1.68, 0.56, 7.26], [1.68, 4.42, 7.68], [3.36, 2.78, 9.59], [1.68, 4.23, 9.98], [3.36, 1.74, 10.03], [3.36, 0.69, 10.46], [1.68, 3.95, 12.27], [3.36, 0.42, 12.71], [1.68, 2.91, 12.71], [1.68, 1.86, 13.16], [3.36, 0.12, 14.95], [1.68, 1.56, 15.39], [3.36, 4.04, 15.39], [0.0, 3.0, 15.83], [1.68, 1.26, 17.63], [3.36, 2.7, 18.07], [1.68, 0.21, 18.07], [1.68, 4.13, 18.51], [3.41, 2.48, 20.39], [1.71, 3.92, 20.83], [3.36, 1.44, 20.77], [6.69, 0.35, 21.17], [1.74, 3.65, 23.2], [6.68, 0.03, 23.37], [1.65, 2.54, 23.53], [1.58, 1.47, 23.81], [1.68, 6.55, 6.91], [3.36, 7.92, 7.34], [1.68, 5.53, 7.26], [1.68, 9.38, 7.68], [3.36, 7.75, 9.59], [1.68, 9.2, 9.98], [3.36, 6.71, 10.03], [3.36, 5.66, 10.46], [1.68, 8.92, 12.27], [3.36, 5.39, 12.71], [1.68, 7.88, 12.71], [1.68, 6.83, 13.16], [3.36, 5.09, 14.95], [1.68, 6.53, 15.39], [3.36, 9.01, 15.39], [0.0, 7.97, 15.83], [1.68, 6.23, 17.63], [3.36, 7.66, 18.07], [1.68, 5.18, 18.07], [1.68, 9.1, 18.51], [3.33, 7.38, 20.36], [1.65, 8.86, 20.68], [3.36, 6.37, 20.84], [0.07, 5.36, 21.39], [1.62, 8.49, 22.92], [0.12, 5.13, 23.68], [1.73, 7.58, 23.41], [1.88, 6.57, 24.12], [5.04, 1.58, 6.91], [6.72, 2.96, 7.34], [5.04, 0.56, 7.26], [5.04, 4.42, 7.68], [6.72, 2.78, 9.59], [5.04, 4.23, 9.98], [6.72, 1.74, 10.03], [6.72, 0.69, 10.46], [5.04, 3.95, 12.27], [6.72, 0.42, 12.71], [5.04, 2.91, 12.71], [5.04, 1.86, 13.16], [6.72, 0.12, 14.95], [5.04, 1.56, 15.39], [6.72, 4.04, 15.39], [3.36, 3.0, 15.83], [5.04, 1.26, 17.63], [6.72, 2.7, 18.07], [5.04, 0.21, 18.07], [5.04, 4.13, 18.51], [0.03, 2.47, 20.38], [5.1, 3.96, 20.77], [0.0, 1.42, 20.77], [3.31, 0.36, 21.17], [5.16, 3.59, 23.12], [3.26, 0.09, 23.38], [5.09, 2.63, 23.47], [4.99, 1.42, 23.84], [5.04, 6.55, 6.91], [6.72, 7.92, 7.34], [5.04, 5.53, 7.26], [5.04, 9.38, 7.68], [6.72, 7.75, 9.59], [5.04, 9.2, 9.98], [6.72, 6.71, 10.03], [6.72, 5.66, 10.46], [5.04, 8.92, 12.27], [6.72, 5.39, 12.71], [5.04, 7.88, 12.71], [5.04, 6.83, 13.16], [6.72, 5.09, 14.95], [5.04, 6.53, 15.39], [6.72, 9.01, 15.39], [3.36, 7.97, 15.83], [5.04, 6.23, 17.63], [6.72, 7.66, 18.07], [5.04, 5.18, 18.07], [5.04, 9.1, 18.51], [6.69, 7.38, 20.36], [5.0, 8.85, 20.76], [0.02, 6.38, 20.87], [3.39, 5.33, 21.33], [4.95, 8.61, 23.05], [3.45, 5.04, 23.56], [5.02, 7.49, 23.45], [5.09, 6.47, 23.79], [6.22, 2.01, 39.17], [1.14, 3.27, 38.89], [2.19, 9.68, 38.65], [2.64, 1.88, 38.11], [4.91, 1.36, 37.26], [1.56, 0.18, 36.59], [5.46, 4.73, 35.86], [6.58, 1.37, 35.79], [0.37, 3.43, 35.12], [0.46, 9.63, 34.4], [6.02, 1.77, 33.66], [0.97, 3.03, 32.96], [4.33, 2.99, 32.91], [2.6, 1.74, 32.24], [4.91, 1.31, 31.5], [1.51, 0.1, 30.77], [5.45, 4.67, 30.08], [6.54, 1.29, 30.02], [0.39, 3.33, 29.32], [0.37, 9.52, 28.62], [5.97, 1.66, 27.89], [1.13, 2.67, 27.25], [4.32, 2.74, 26.8], [2.66, 1.35, 26.6], [4.97, 0.98, 25.76], [1.74, 5.32, 39.17], [3.38, 6.58, 38.89], [4.43, 3.06, 38.65], [4.88, 5.2, 38.11], [0.44, 4.67, 37.26], [3.8, 3.49, 36.59], [0.98, 8.04, 35.86], [2.1, 4.68, 35.79], [2.61, 6.74, 35.12], [2.7, 3.0, 34.4], [1.54, 5.08, 33.66], [3.21, 6.34, 32.96], [6.57, 6.3, 32.91], [4.84, 5.05, 32.24], [0.43, 4.62, 31.5], [3.77, 3.42, 30.77], [0.91, 7.97, 30.1], [2.07, 4.59, 30.0], [2.51, 6.67, 29.37], [2.83, 3.0, 28.54], [1.42, 4.95, 27.73], [2.94, 6.38, 27.26], [6.23, 5.91, 26.9], [4.18, 4.82, 26.87], [6.23, 3.79, 26.65], [3.98, 8.64, 39.17], [5.62, 9.89, 38.89], [6.67, 6.37, 38.65], [0.4, 8.51, 38.11], [2.68, 7.98, 37.26], [6.04, 6.81, 36.59], [3.22, 1.42, 35.86], [4.34, 7.99, 35.79], [4.85, 0.12, 35.12], [4.94, 6.31, 34.4], [3.78, 8.4, 33.66], [5.44, 9.65, 32.96], [2.09, 9.61, 32.91], [0.36, 8.36, 32.24], [2.67, 7.94, 31.5], [5.98, 6.72, 30.78], [3.18, 1.38, 30.07], [4.28, 7.93, 30.04], [4.77, 0.04, 29.35], [4.87, 6.34, 28.61], [3.57, 8.36, 27.86], [5.3, 9.52, 27.23], [1.8, 9.36, 26.91], [6.67, 8.02, 26.71], [2.15, 7.62, 25.8]], "relaxed_positions_A": [[1.68, 1.58, 6.91], [3.36, 2.96, 7.34], [1.68, 0.56, 7.26], [1.68, 4.42, 7.68], [3.36, 2.78, 9.59], [1.68, 4.23, 9.98], [3.36, 1.74, 10.03], [3.36, 0.69, 10.46], [1.68, 3.95, 12.27], [3.36, 0.42, 12.71], [1.68, 2.91, 12.71], [1.68, 1.86, 13.16], [3.36, 0.12, 14.95], [1.68, 1.56, 15.39], [3.36, 4.04, 15.39], [0.0, 3.0, 15.83], [1.68, 1.26, 17.63], [3.36, 2.7, 18.07], [1.68, 0.21, 18.07], [1.68, 4.13, 18.51], [3.41, 2.48, 20.35], [1.71, 3.89, 20.87], [3.38, 1.41, 20.75], [6.71, 0.33, 21.19], [1.73, 3.67, 23.17], [6.73, -0.06, 23.46], [1.66, 2.51, 23.44], [1.6, 1.45, 23.62], [1.68, 6.55, 6.91], [3.36, 7.92, 7.34], [1.68, 5.53, 7.26], [1.68, 9.38, 7.68], [3.36, 7.75, 9.59], [1.68, 9.2, 9.98], [3.36, 6.71, 10.03], [3.36, 5.66, 10.46], [1.68, 8.92, 12.27], [3.36, 5.39, 12.71], [1.68, 7.88, 12.71], [1.68, 6.83, 13.16], [3.36, 5.09, 14.95], [1.68, 6.53, 15.39], [3.36, 9.01, 15.39], [0.0, 7.97, 15.83], [1.68, 6.23, 17.63], [3.36, 7.66, 18.07], [1.68, 5.18, 18.07], [1.68, 9.1, 18.51], [3.34, 7.35, 20.32], [1.67, 8.84, 20.69], [3.37, 6.34, 20.85], [0.07, 5.36, 21.37], [1.7, 8.48, 22.88], [0.13, 5.13, 23.73], [1.8, 7.55, 23.37], [1.92, 6.55, 24.07], [5.04, 1.58, 6.91], [6.72, 2.96, 7.34], [5.04, 0.56, 7.26], [5.04, 4.42, 7.68], [6.72, 2.78, 9.59], [5.04, 4.23, 9.98], [6.72, 1.74, 10.03], [6.72, 0.69, 10.46], [5.04, 3.95, 12.27], [6.72, 0.42, 12.71], [5.04, 2.91, 12.71], [5.04, 1.86, 13.16], [6.72, 0.12, 14.95], [5.04, 1.56, 15.39], [6.72, 4.04, 15.39], [3.36, 3.0, 15.83], [5.04, 1.26, 17.63], [6.72, 2.7, 18.07], [5.04, 0.21, 18.07], [5.04, 4.13, 18.51], [0.03, 2.44, 20.36], [5.1, 3.93, 20.81], [0.01, 1.38, 20.79], [3.34, 0.35, 21.13], [5.19, 3.61, 23.11], [3.32, 0.1, 23.38], [5.16, 2.62, 23.44], [5.1, 1.42, 23.78], [5.04, 6.55, 6.91], [6.72, 7.92, 7.34], [5.04, 5.53, 7.26], [5.04, 9.38, 7.68], [6.72, 7.75, 9.59], [5.04, 9.2, 9.98], [6.72, 6.71, 10.03], [6.72, 5.66, 10.46], [5.04, 8.92, 12.27], [6.72, 5.39, 12.71], [5.04, 7.88, 12.71], [5.04, 6.83, 13.16], [6.72, 5.09, 14.95], [5.04, 6.53, 15.39], [6.72, 9.01, 15.39], [3.36, 7.97, 15.83], [5.04, 6.23, 17.63], [6.72, 7.66, 18.07], [5.04, 5.18, 18.07], [5.04, 9.1, 18.51], [6.71, 7.37, 20.32], [5.02, 8.81, 20.77], [0.03, 6.36, 20.86], [3.4, 5.33, 21.35], [4.97, 8.59, 23.01], [3.46, 4.97, 23.69], [5.02, 7.45, 23.43], [5.08, 6.45, 23.77], [6.17, 2.02, 39.14], [1.09, 3.28, 38.86], [2.14, 9.69, 38.62], [2.59, 1.89, 38.08], [4.86, 1.37, 37.22], [1.51, 0.19, 36.55], [5.41, 4.74, 35.83], [6.53, 1.37, 35.75], [0.32, 3.44, 35.09], [0.41, 9.63, 34.37], [5.97, 1.78, 33.62], [0.92, 3.04, 32.93], [4.28, 3.0, 32.88], [2.55, 1.75, 32.21], [4.86, 1.32, 31.46], [1.46, 0.11, 30.73], [5.38, 4.68, 30.04], [6.5, 1.32, 30.0], [0.35, 3.38, 29.31], [0.33, 9.53, 28.59], [6.0, 1.69, 27.86], [1.1, 2.68, 27.16], [4.27, 2.69, 26.75], [2.63, 1.33, 26.54], [4.97, 0.97, 25.72], [1.69, 5.33, 39.14], [3.33, 6.59, 38.86], [4.38, 3.06, 38.62], [4.83, 5.2, 38.08], [0.39, 4.68, 37.22], [3.75, 3.5, 36.55], [0.93, 8.05, 35.83], [2.05, 4.69, 35.75], [2.56, 6.75, 35.09], [2.65, 3.01, 34.37], [1.49, 5.09, 33.62], [3.16, 6.35, 32.93], [6.52, 6.31, 32.88], [4.79, 5.06, 32.21], [0.38, 4.63, 31.46], [3.72, 3.41, 30.75], [0.88, 7.98, 30.06], [2.04, 4.62, 29.98], [2.5, 6.68, 29.33], [2.74, 3.0, 28.54], [1.43, 4.96, 27.68], [2.93, 6.41, 27.18], [6.27, 5.95, 26.97], [4.07, 4.72, 27.04], [6.18, 3.85, 26.67], [3.93, 8.64, 39.14], [5.57, 9.9, 38.86], [6.62, 6.38, 38.62], [0.35, 8.52, 38.08], [2.63, 7.99, 37.22], [5.99, 6.81, 36.55], [3.17, 1.43, 35.83], [4.29, 8.0, 35.75], [4.8, 0.13, 35.09], [4.89, 6.32, 34.37], [3.73, 8.4, 33.62], [5.4, 9.66, 32.93], [2.04, 9.62, 32.88], [0.31, 8.37, 32.21], [2.62, 7.94, 31.46], [5.93, 6.73, 30.76], [3.14, 1.38, 30.03], [4.25, 7.97, 30.01], [4.76, 0.08, 29.31], [4.85, 6.34, 28.61], [3.57, 8.36, 27.83], [5.27, 9.51, 27.18], [1.77, 9.36, 26.88], [6.66, 8.03, 26.63], [2.13, 7.67, 25.74]], "largest_force_eV_per_A": 0.069}, "notes_on_the_results": {"warnings": ["The joined cell has rearranged, moving an atom of Ni in Ni₃S₂ by 1.5 Å, and another search could end elsewhere.", "Alone, the slab of Ni₃S₂ has rearranged, moving an atom of Ni by 1.9 Å. Its bare levels are that slab's, and the work is measured against it.", "The joined cell is the search's own, and wasn't started again from the lower bare film, so it may not be the lowest. A lower one would have a higher work, and could have another line-up and dipole.", "The comparison with measurements had each search's own bare slabs and joined cell, so it doesn't test a work that is found this way."], "why_null": "Values of electron_barrier_eV, hole_barrier_eV, work_of_separation_J_per_m2, interface_dipole_eV, shortest_distance_across_A, other_endings and bonding that aren't known to be sound are left out."}, "run_times": ["structure search with the learned potential PET-MAD and D3 (187 atoms): 748 s on 16 vCPUs (AMD EPYC).", "r²SCAN+rVV10 potentials and edges of a bulk crystal in our DFT code (4 atoms): 4 s on 16 vCPUs (AMD EPYC).", "HSE06 band edges of a bulk crystal in our DFT code (4 atoms): 9 s on 16 vCPUs (Intel Xeon).", "r²SCAN+rVV10 relaxation of a slab in our DFT code, 7 runs (75 to 187 atoms): 83 to 681 s each on 16 vCPUs (AMD EPYC, Intel Xeon).", "r²SCAN+rVV10 single point of a slab in our DFT code, 3 runs (187 atoms): 191 to 266 s each on 60 vCPUs (AMD EPYC, Intel Xeon).", "r²SCAN+rVV10 single point of a slab in our DFT code, 4 runs (75 to 112 atoms): 68 to 104 s each on 16 vCPUs (AMD EPYC).", "r²SCAN+rVV10 relaxation of the film that starts from the table's slab in our DFT code (75 atoms): 190 s on 16 vCPUs (Intel Xeon).", "r²SCAN+rVV10 single point of the film that starts from the table's slab in our DFT code (75 atoms): 114 s on 16 vCPUs (Intel Xeon).", "HSE06 band edges of NaHF₂, at listed points and over the zone, in our DFT code (4 atoms): 10 s on 16 vCPUs (Intel Xeon)."]}